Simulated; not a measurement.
{"property": "segregation of a dopant, solute or vacancy to a planar fault", "host": "Mo", "host_structure": "bcc", "fault": "top of the slip by 1/2[1 1 -1] on (1 1 2)", "guest": "Ge on a site of Mo", "series": ["Guests on sites of Mo at the top of the slip by 1/2[1 1 -1] on (1 1 2) in bcc Mo"], "definition": "A segregation energy is that of the cell with the guest at a site, less that with it at the reference, 11.0 Å from the fault's middle. A negative one means that the fault binds the guest. The crystal has slipped by 0.43 of the vector, where its energy is highest, so a negative one lowers the barrier to slip.", "method": "r²SCAN, with plane waves and PAW, in a fixed periodic cell of 102 sites, in which the faults lie 22 Å apart and the guest 8.9 Å from its images. The learned potential PET-MAD, which knows no charge, relaxed 15 starts, with the guest or its neighbours pushed off each site. r²SCAN relaxed every atom, from each ideal site, keeping each start's symmetry, with each atomic plane's centre held sideways. The plane waves faded out smoothly about a cutoff of 450 eV, with Gaussian smearing of 0.2 eV, and energies are taken to zero width. It was relaxed on 4×4×1 k-points, and its energy is on 7×7×2. The DFT code's search for lower electronic states ran on each final structure, on the coarser mesh, and included magnetic ones. PBEsol and RPBE repeated the main sites as single points on r²SCAN's structures, at 300 and 300 eV. The structures were scaled by 0.993 for PBEsol and 1.008 for RPBE, which brings the pure host to that functional's own volume. There is no spin–orbit coupling, and no vibration or temperature. Neighbours are listed out to 3.33 Å, or to 1.22 times the nearest one's distance if that is more.", "known_errors": "These segregation energies haven't been checked against measurements. Wider or longer cells, or denser k-meshes, moved the energies of ten substitutional solutes in nonmagnetic elemental metals by 0.005 eV (5%) on average, and at most by 0.02. Larger cells weren't tried in compounds. A search with three times the starts and no symmetry changed one of 13 cases drawn at random, none of them an interstitial, by over 0.01 eV. That was Ni in TiN, by 0.06, which can leave its site in several directions. A metal's expansion is an estimate, corrected by the finer mesh's stress and a guessed stiffness, and can differ by 0.05 Å from its relaxed structure's.", "segregation_energy_on_the_site_nearest_the_fault's_middle_eV": {"r2SCAN": -0.866, "PBEsol": -0.81, "RPBE": -0.796}, "agreement": "The methods agree on the sign. They span 0.07, or 8% of their mean size.", "sites": [{"height_ang": -0.75, "segregation_energy_eV": {"r2SCAN": -0.866, "PBEsol": -0.81, "RPBE": -0.796}, "r2SCAN": {"without_the_guest": {"neighbours_ang": "2 Mo at 2.701, 3 Mo at 2.724, 2 Mo at 2.729, 1 Mo at 2.857, 3 Mo at 3.147", "bader_charge_e": -0.03}, "neighbours_ang": "1 Mo at 2.661, 4 Mo at 2.674, 1 Mo at 2.755, 1 Mo at 2.820, 1 Mo at 2.850, 1 Mo at 3.055, 2 Mo at 3.089", "move_off_the_site_ang": 0.08, "bader_charge_e": -0.62, "segregation_on_the_coarser_mesh_eV": -0.875}}, {"height_ang": -2.03, "segregation_energy_eV": {"r2SCAN": -0.307, "PBEsol": -0.262, "RPBE": -0.268}, "r2SCAN": {"without_the_guest": {"neighbours_ang": "1 Mo at 2.715, 4 Mo at 2.727, 2 Mo at 2.730, 1 Mo at 2.857, 1 Mo at 3.139, 4 Mo at 3.150", "bader_charge_e": 0.02}, "neighbours_ang": "3 Mo at 2.746, 3 Mo at 2.752, 1 Mo at 2.774, 1 Mo at 2.795, 2 Mo at 3.117, 1 Mo at 3.125, 2 Mo at 3.133", "move_off_the_site_ang": 0.02, "bader_charge_e": -0.59, "segregation_on_the_coarser_mesh_eV": -0.338}}, {"height_ang": -3.32, "segregation_energy_eV": {"r2SCAN": 0.04}, "r2SCAN": {"without_the_guest": {"neighbours_ang": "1 Mo at 2.715, 3 Mo at 2.722, 4 Mo at 2.730, 1 Mo at 3.139, 3 Mo at 3.145, 2 Mo at 3.152", "bader_charge_e": 0.01}, "neighbours_ang": "2 Mo at 2.739, 1 Mo at 2.747, 2 Mo at 2.755, 2 Mo at 2.759, 1 Mo at 2.767, 1 Mo at 3.071, 1 Mo at 3.104, 2 Mo at 3.118, 2 Mo at 3.133", "move_off_the_site_ang": 0.01, "bader_charge_e": -0.57, "segregation_on_the_coarser_mesh_eV": 0.009}}, {"height_ang": -9.74, "segregation_energy_eV": {"r2SCAN": -0.015}, "r2SCAN": {"without_the_guest": {"neighbours_ang": "7 Mo at 2.728, 1 Mo at 2.732, 5 Mo at 3.150, 1 Mo at 3.154", "bader_charge_e": 0.0}, "neighbours_ang": "2 Mo at 2.751, 6 Mo at 2.756, 1 Mo at 3.118, 3 Mo at 3.125, 2 Mo at 3.130", "move_off_the_site_ang": 0.0, "bader_charge_e": -0.57, "segregation_on_the_coarser_mesh_eV": -0.069}}, {"height_ang": -11.03, "role": "the reference", "stands_at_eV": 0.0, "r2SCAN": {"without_the_guest": {"neighbours_ang": "8 Mo at 2.729, 6 Mo at 3.150", "bader_charge_e": 0.0}, "neighbours_ang": "2 Mo at 2.749, 6 Mo at 2.757, 2 Mo at 3.121, 4 Mo at 3.127", "move_off_the_site_ang": 0.0, "bader_charge_e": -0.58}}], "relaxation_volume_at_the_reference_from_the_cell's_pressure_r2SCAN_ang3": -1.5, "clean_fault_r2SCAN": {"energy_mJ_per_m2": 1591, "expansion_along_the_normal_ang": 0.18, "volume_for_each_site_ang3": 15.77}, "perfect_crystal_r2SCAN": {"space_group": "Im-3m (229)", "unstrained_cell_to_which_the_indices_refer": {"a_ang": 3.151, "b_ang": 3.151, "c_ang": 3.151, "alpha": 90.0, "beta": 90.0, "gamma": 90.0}, "bulk_modulus_at_fixed_shape_and_sites_GPa": 272}, "structures_r2SCAN": {"about": "The atoms are those nearest the guest, in Å from it, with z along the fault's normal.", "cell_ang": [[0.0, -8.912, 0.0], [8.186, 4.456, 0.0], [0.646, -2.228, 22.051]], "at_a_height_of_-0.75_ang": ["Ge 0.000 0.000 0.000", "Mo 0.939 0.001 -2.490", "Mo -0.886 -2.229 -1.180", "Mo -0.270 2.173 1.534", "Mo -0.280 -2.173 1.533", "Mo -0.886 2.233 -1.180", "Mo -2.754 -0.002 0.080", "Mo 2.819 0.007 0.075", "Mo 0.655 0.002 2.774", "Mo -1.801 0.002 -2.467", "Mo 1.820 2.210 -1.161", "Mo 1.820 -2.207 -1.164", "Mo -2.100 0.001 2.906", "Mo 2.505 -2.268 1.605", "Mo 2.507 2.277 1.605", "Mo -2.982 2.231 1.585", "Mo -2.985 -2.229 1.588", "Mo 0.011 -2.233 -3.751", "Mo 0.011 2.237 -3.750", "Mo 3.375 0.002 2.841", "Mo -3.624 -2.217 -1.192", "Mo -3.624 2.222 -1.191", "Mo 3.661 0.002 -2.478", "Mo 0.016 -4.454 0.093", "Mo -1.155 -2.224 4.134", "Mo -1.155 2.228 4.132", "Mo 1.563 -2.225 4.142", "Mo 1.565 2.229 4.142"], "at_the_reference": ["Ge 0.000 0.000 0.000", "Mo 0.913 0.001 -2.593", "Mo -0.913 -0.001 2.593", "Mo 0.913 2.254 1.294", "Mo -0.913 -2.254 -1.294", "Mo 0.913 -2.256 1.296", "Mo -0.913 2.256 -1.296", "Mo 2.758 0.000 0.002", "Mo -2.758 0.000 -0.002", "Mo 1.805 0.000 2.545", "Mo -1.805 0.000 -2.545", "Mo 1.815 -2.205 -1.272", "Mo -1.815 2.205 1.272", "Mo 1.816 2.204 -1.272", "Mo -1.816 -2.204 1.272", "Mo 3.631 -2.230 1.288", "Mo -3.631 2.230 -1.288", "Mo 3.632 2.231 1.289", "Mo -3.632 -2.231 -1.289", "Mo 0.000 -4.456 0.000", "Mo 0.000 -2.236 -3.860", "Mo 0.000 2.236 3.860", "Mo 0.001 2.235 -3.861", "Mo -0.001 -2.235 3.861", "Mo -3.648 0.001 2.574", "Mo 3.648 -0.001 -2.574"]}, "run_times": ["r²SCAN relaxation of the perfect crystal, in the DFT code (1 atoms): 13 s on 8 vCPUs (AMD EPYC).", "r²SCAN single points of the perfect crystal, in the DFT code, in which at least one calculation stopped for want of memory (17 atoms): 650 s on 8 vCPUs (AMD EPYC).", "r²SCAN relaxations and single points along a slip, in the DFT code, 2 runs (17 atoms): 301 to 2,166 s each on 16 vCPUs (AMD EPYC).", "a search of a guest's sites and forms on the learned potential PET-MAD (102 atoms): 35 s on 16 vCPUs (AMD EPYC).", "r²SCAN runs of the wide cell without a guest, in the DFT code, 2 runs (102 atoms): 123 to 820 s each on 16 vCPUs (AMD EPYC).", "r²SCAN relaxation and single point of a guest at one site, in the DFT code, 5 runs (102 atoms): 1,470 to 3,784 s each on 16 vCPUs (AMD EPYC, Intel Xeon, Intel Xeon Platinum 8488C).", "PBEsol search for the perfect crystal's volume, in the DFT code (1 atoms): 5 s on 8 vCPUs (AMD EPYC).", "PBEsol single points on r²SCAN's structures, in the DFT code, 3 runs (102 atoms): 604 to 1,357 s each on 16 vCPUs (Intel Xeon, Intel Xeon 6975P-C).", "RPBE search for the perfect crystal's volume, in the DFT code (1 atoms): 6 s on 8 vCPUs (AMD EPYC).", "RPBE single points on r²SCAN's structures, in the DFT code, 3 runs (102 atoms): 640 to 1,147 s each on 16 vCPUs (AMD EPYC 9755, Intel Xeon, Intel Xeon 6975P-C)."]}